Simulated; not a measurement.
{"material": "Cmcm InI(111) on P4mm BaTiO₃(110)", "family": "junctions of semiconductors and insulators", "design": {"substrate": "BaTiO3", "film": "InI", "fit": 1}, "method": "One abrupt interface between two stoichiometric slabs in vacuum, at 0 K, with the film strained to the substrate. Indices are on the axes of each space group's standard setting. Each crystal was relaxed beforehand in r²SCAN+rVV10 in VASP. The learned potential PET-MAD ranked its faces and endings, and with D3 chose the arrangement, and but for magnetic metals and some other magnets set the film's thinning and inner displacements and each slab's far face, which DFT holds as they are. r²SCAN+rVV10 in our DFT code (PAW, 480 eV, dipole correction) relaxed up to 6 Å on each side of the interface, and the same atoms of each slab alone, for up to three pairs of endings. The values are those of the pair with the highest work of separation less the cost of its two cuts, which is the potential's less what the bare slabs gain in DFT. Band edges are those of the unstrained bulk crystals in HSE06, plus any spin–orbit shift from r²SCAN in VASP, lined up by the atoms' potentials in each slab's middle, and followed to the interface along any field there.", "check_against_measurements": {"summary": "The valence offsets were compared with published measurements on 103 pairs, whatever face was measured, and the conduction offsets on 40, many of them derived from measured gaps. They were 0.91 and 0.93 eV off (root mean square). Half of the valence offsets were within 0.38 eV, but 19 missed by over 1 eV, and the worst by 3.9 eV. Sorted afterwards, those with a face that is said to be made neutral by a partly filled plane, or with a warning of a field, did no better than predicting no change, and those with a gap of over 6 eV were about 1.2 eV off. The work and the dipole are unchecked. About a fifth of the library was added after this comparison: most of its magnets, ordered alloys and semimetals, every crystal of over 24 atoms, and those with Pr, Nd or a noble gas.", "properties": {"valence offset": {"bar": "missed, with a mean error in a change of 0.92 eV, against a bar of 0.35 and 1.76 for predicting no change", "least_change_taken_as_resolved": "0.95 eV"}, "conduction offset": {"bar": "missed, with a mean error in a change of 0.70 eV, against a bar of 0.35 and 1.42 for predicting no change", "least_change_taken_as_resolved": "0.95 eV"}}}, "known_limit": "Our DFT code often warns that a k-mesh, which is shifted off Γ, lacks the crystal's symmetry. For 107 bulk crystals with that warning, the HSE06 gaps were within 0.1 eV of VASP's. Its effect on the slabs is untested.", "warnings": ["Nothing tests how far the two crystals would react in time, or whether this interface could be grown. Other faces, endings or oxygen contents can give very different values."], "caution": "Some of these results are doubtful; see the notes after them.", "substrate": {"formula": "BaTiO3", "space_group": "P4mm", "lattice_lengths_A": [3.976, 3.976, 4.038], "face": "(110)", "cells_in_the_ending": 1, "outer_planes_before_relaxing": "O, BaTiO at 1.4 Å, O₂ at 2.8 Å (the cut goes through a plane of O₂, and leaves it partly filled, with O)", "on_the_relaxed_bare_face": "each element's outermost atom lies at a depth of 0.0 Å for O, 1.0 Å for Ba and 1.2 Å for Ti", "hse06_gap_eV": 3.28, "r2scan_rvv10_gap_without_spin_orbit_coupling_eV": 2.21, "spin_orbit_coupling_included": true, "bare_ionisation_energy_eV": 6.91, "bare_electron_affinity_eV": 3.62}, "film": {"formula": "InI", "space_group": "Cmcm", "lattice_lengths_A": [4.852, 12.628, 4.711], "face": "(111)", "cells_in_the_ending": 1, "outer_planes_before_relaxing": "InI, InI at 0.9 Å", "on_the_relaxed_bare_face": "each element's outermost atom lies at a depth of 0.0 Å for In and 0.0 Å for I", "note": "The lattice lengths are the unstrained crystal's, and the bare levels the strained film's.", "hse06_gap_eV": 1.42, "r2scan_rvv10_gap_without_spin_orbit_coupling_eV": 1.26, "spin_orbit_coupling_included": true, "bare_ionisation_energy_eV": 4.95, "bare_electron_affinity_eV": 3.54}, "fit": "1 cell of InI(111) on 2 of BaTiO₃(110), with [10-1] along [1-11], in 45.4 Å² and 98 atoms; the film is strained by +4.9% and −2.0% in the plane and −0.1% along its normal", "values": {"valence_offset_eV": 2.96, "conduction_offset_eV": 1.09, "work_of_separation_J_per_m2": 0.72, "shortest_distance_across_A": 2.31, "interface_dipole_eV": 1.01, "alignment": "staggered (type II), with the lower conduction edge in BaTiO₃ and the higher valence edge in InI"}, "standard_errors": {"valence_offset_eV": 0.2, "conduction_offset_eV": 0.2, "interface_dipole_eV": 0.2}, "definitions": {"valence_offset_eV": "The film's valence edge less the substrate's.", "conduction_offset_eV": "The film's conduction edge less the substrate's.", "work_of_separation_J_per_m2": "The energy to part the interface into two relaxed slabs, with the film still strained.", "shortest_distance_across_A": "The shortest distance between an atom of the substrate and one of the film.", "interface_dipole_eV": "How far joining raises the film's levels against the substrate's, from where a common vacuum level puts them.", "standard_errors": "Rough allowances for tied endings, a field in a slab, charge in r²SCAN's bands or a semimetal's gap on the k-mesh. They aren't statistical, and leave out the method's own error."}, "search": ["the learned potential PET-MAD, with D3's dispersion, relaxed 32 placings, and has a work of separation of 0.77 J/m² for this one", "BaTiO₃ ends, before relaxing and in one cell of its face, in O, BaTiO at 1.4 Å, O₂ at 2.8 Å (the cut goes through a plane of O₂, and leaves it partly filled, with O)", "InI ends, before relaxing and in one cell of its face, in InI, InI at 0.9 Å"], "other_endings": [], "bonding": "shortest distance across 2.31 Å (In–O, the film's atom first); contacts within 1.17 times their covalent radii and 0.7 Å of both atoms' shortest: In–O 4.4 per nm² at 2.31–2.35 Å, I–Ti 2.2 per nm² at 3.43 Å, I–Ba 6.6 per nm² at 3.44–3.97 Å", "structure": {"cell_A": [[4.038, 5.623, 0.0], [-4.038, 5.623, 0.0], [0.0, 0.0, 56.0]], "symbols": "O Ba Ti O O O Ba Ti O O O Ba Ti O O O Ba Ti O O O Ba Ti O O O Ba Ti O O O Ba Ti O O O Ba Ti O O O Ba Ti O O O Ba Ti O O O Ba Ti O O O Ba Ti O O O Ba Ti O O O Ba Ti O O In I I In In I I In In I I In In I I In In I I In In I I In In I I In", "substrate_atoms": 70, "positions_from_the_learned_potential_A": [[-2.06, 7.02, 7.27], [-0.0, 11.24, 8.29], [-1.98, 8.22, 8.54], [-0.07, 8.55, 8.46], [1.96, 4.35, 9.78], [-2.05, 7.08, 9.94], [0.02, 2.79, 11.29], [-1.93, 5.54, 11.25], [-0.09, 5.61, 11.25], [-2.06, 7.03, 12.67], [1.97, 4.22, 12.67], [-4.03, 5.62, 14.08], [-1.95, 8.43, 14.08], [-0.08, 8.43, 14.08], [1.97, 4.22, 15.49], [-2.06, 7.03, 15.49], [0.01, 2.81, 16.89], [-1.95, 5.62, 16.89], [-0.08, 5.62, 16.89], [-2.06, 7.03, 18.3], [1.97, 4.22, 18.3], [-4.03, 5.62, 19.7], [-1.95, 8.43, 19.7], [-0.08, 8.43, 19.7], [1.98, 4.24, 21.17], [-2.07, 7.07, 21.12], [0.02, 2.82, 22.48], [-1.95, 5.58, 22.53], [-0.11, 5.64, 22.56], [-2.03, 7.1, 23.93], [1.96, 4.41, 24.07], [0.05, 0.08, 25.69], [-1.93, 8.38, 25.2], [-0.07, 8.62, 25.32], [-2.16, 7.41, 26.7], [1.97, 7.02, 7.27], [-0.0, 5.62, 8.29], [2.06, 8.22, 8.54], [-0.07, 2.93, 8.46], [-2.08, 4.35, 9.78], [1.98, 7.08, 9.94], [0.02, 8.41, 11.29], [2.1, 5.54, 11.25], [3.95, 5.61, 11.25], [1.97, 7.03, 12.67], [-2.06, 4.22, 12.67], [0.01, 5.62, 14.08], [-1.95, 2.81, 14.08], [-0.08, 2.81, 14.08], [-2.06, 4.22, 15.49], [1.97, 7.03, 15.49], [0.01, 8.43, 16.89], [2.09, 5.62, 16.89], [3.95, 5.62, 16.89], [1.97, 7.03, 18.3], [-2.06, 4.22, 18.3], [0.01, 5.62, 19.7], [-1.95, 2.81, 19.7], [-0.08, 2.81, 19.7], [-2.06, 4.24, 21.16], [1.97, 7.05, 21.1], [0.01, 8.46, 22.48], [2.11, 5.61, 22.53], [3.94, 5.67, 22.55], [1.95, 7.14, 23.83], [-2.12, 4.39, 24.02], [-0.02, 5.67, 25.4], [2.08, 8.32, 25.2], [-0.12, 2.94, 25.21], [1.91, 7.07, 26.5], [-2.14, 6.48, 48.73], [-0.42, 9.78, 48.69], [-0.42, 2.98, 47.98], [1.19, 5.92, 47.72], [0.57, 8.75, 45.76], [-1.9, 6.26, 45.48], [2.18, 5.04, 44.78], [-0.34, 2.58, 44.61], [-0.92, 5.13, 42.35], [0.65, 8.26, 42.18], [0.71, 1.45, 41.5], [2.28, 4.59, 41.32], [1.72, 7.3, 39.09], [-0.75, 4.81, 38.92], [-0.69, 9.24, 38.24], [-3.15, 6.76, 38.06], [0.32, 3.85, 35.83], [1.89, 6.98, 35.66], [-2.09, 5.79, 34.98], [-0.51, 8.93, 34.8], [2.82, 5.82, 32.5], [0.47, 3.57, 32.43], [0.55, 7.94, 31.88], [-1.98, 5.66, 31.6], [-2.25, 7.63, 28.93], [2.87, 5.16, 29.09], [-1.29, 4.24, 28.3], [0.86, 7.44, 28.47]], "relaxed_positions_A": [[-2.06, 7.02, 7.27], [-0.0, 11.24, 8.29], [-1.98, 8.22, 8.54], [-0.07, 8.55, 8.46], [1.96, 4.35, 9.78], [-2.05, 7.08, 9.94], [0.02, 2.79, 11.29], [-1.93, 5.54, 11.25], [-0.09, 5.61, 11.25], [-2.06, 7.03, 12.67], [1.97, 4.22, 12.67], [-4.03, 5.62, 14.08], [-1.95, 8.43, 14.08], [-0.08, 8.43, 14.08], [1.97, 4.22, 15.49], [-2.06, 7.03, 15.49], [0.01, 2.81, 16.89], [-1.95, 5.62, 16.89], [-0.08, 5.62, 16.89], [-2.06, 7.03, 18.3], [1.97, 4.22, 18.3], [-4.03, 5.62, 19.7], [-1.95, 8.43, 19.7], [-0.08, 8.43, 19.7], [1.98, 4.25, 21.15], [-2.07, 7.08, 21.1], [0.02, 2.83, 22.49], [-1.95, 5.58, 22.53], [-0.1, 5.65, 22.53], [-2.03, 7.11, 23.9], [1.96, 4.42, 24.05], [0.05, 0.08, 25.69], [-1.94, 8.38, 25.2], [-0.07, 8.61, 25.29], [-2.15, 7.39, 26.67], [1.97, 7.02, 7.27], [-0.0, 5.62, 8.29], [2.06, 8.22, 8.54], [-0.07, 2.93, 8.46], [-2.08, 4.35, 9.78], [1.98, 7.08, 9.94], [0.02, 8.41, 11.29], [2.1, 5.54, 11.25], [3.95, 5.61, 11.25], [1.97, 7.03, 12.67], [-2.06, 4.22, 12.67], [0.01, 5.62, 14.08], [-1.95, 2.81, 14.08], [-0.08, 2.81, 14.08], [-2.06, 4.22, 15.49], [1.97, 7.03, 15.49], [0.01, 8.43, 16.89], [2.09, 5.62, 16.89], [3.95, 5.62, 16.89], [1.97, 7.03, 18.3], [-2.06, 4.22, 18.3], [0.01, 5.62, 19.7], [-1.95, 2.81, 19.7], [-0.08, 2.81, 19.7], [-2.07, 4.24, 21.14], [1.97, 7.07, 21.08], [0.01, 8.47, 22.49], [2.12, 5.62, 22.53], [3.95, 5.68, 22.52], [1.95, 7.16, 23.79], [-2.11, 4.4, 24.0], [-0.04, 5.67, 25.39], [2.08, 8.31, 25.21], [-0.11, 2.93, 25.18], [1.92, 7.04, 26.45], [-2.14, 6.43, 48.76], [-0.41, 9.73, 48.72], [-0.41, 2.94, 48.01], [1.2, 5.87, 47.75], [0.58, 8.7, 45.79], [-1.9, 6.21, 45.51], [2.19, 4.99, 44.81], [-0.33, 2.54, 44.65], [-0.91, 5.08, 42.38], [0.66, 8.21, 42.21], [0.72, 1.4, 41.53], [2.29, 4.54, 41.35], [1.73, 7.25, 39.12], [-0.74, 4.76, 38.95], [-0.68, 9.19, 38.27], [-3.14, 6.71, 38.09], [0.33, 3.8, 35.86], [1.9, 6.93, 35.69], [-2.08, 5.74, 35.01], [-0.51, 8.88, 34.83], [2.82, 5.84, 32.63], [0.49, 3.54, 32.43], [0.56, 7.9, 31.86], [-1.96, 5.58, 31.72], [-2.3, 7.6, 28.96], [2.9, 5.1, 29.05], [-1.33, 4.19, 28.22], [0.86, 7.36, 28.52]], "largest_force_eV_per_A": 0.021}, "notes_on_the_results": {"warnings": ["BaTiO₃'s bare levels, and so the dipole, are those of its partly filled plane, and may be far from a real surface's. So may the line-up, where the crystals hardly bond.", "In r²SCAN's narrower gaps the two crystals' bands overlap, so charge that passes between them may make the offsets too small."]}, "run_times": ["structure search with the learned potential PET-MAD and D3 (98 atoms): 210 s on 16 vCPUs (Intel Xeon).", "r²SCAN+rVV10 potentials and edges of a bulk crystal in our DFT code, 2 runs (4 to 5 atoms): 4 to 7 s each on 16 vCPUs (AMD EPYC, Intel Xeon).", "HSE06 band edges of a bulk crystal in our DFT code, 2 runs (4 to 5 atoms): 8 to 14 s each on 16 vCPUs (AMD EPYC, Intel Xeon).", "r²SCAN+rVV10 relaxation of a slab in our DFT code, 3 runs (28 to 98 atoms): 25 to 390 s each on 16 vCPUs (AMD EPYC).", "r²SCAN+rVV10 single point of a slab in our DFT code, 3 runs (28 to 98 atoms): 24 to 204 s each on 16 vCPUs (AMD EPYC)."]}